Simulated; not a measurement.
{"series": "Solutes at the step along [1-11] on W(110)", "what_changes": "the guest", "about": "These values are gathered from the members' own records, and the series may have further members that aren't given here. A pair of members is compared in the methods that have both. The methods disagree on it if two put it in opposite orders, each by more than any stated margin, and it's otherwise too close to tell if one is within that margin. Signs are counted likewise. A percentage is null where the mean size is within the margin. Agreement between methods doesn't show that they're right.", "quantities": [{"quantity": "the binding to the step, in eV", "methods_and_checks": ["Single points in VASP on PBEsol's structures, each stretched to the method's own bulk lattice, at 0 K and with no reconstruction. The method missed our check of whether guests gather at steps: r²SCAN+rVV10 matched 27 of 29 observations on our usual k-mesh, but so does always guessing steps. The cell's size is the largest numerical error that we found. In PBEsol tests of guests on Cu, Mo and Ru, terraces about 1.5 times as wide moved the binding by 0.01 to 0.12 eV, which is 5 to 40% of those over 0.1 eV."], "members": [{"member": "Ag", "note": "The single points leave forces of up to 0.44 eV/Å in RPBE, so relaxing further in that method would change the energy more than usual.", "r²SCAN+rVV10": 0.4, "PBEsol": 0.43, "RPBE": 0.26}, {"member": "Al", "r²SCAN+rVV10": 0.23, "PBEsol": 0.21, "RPBE": 0.17}, {"member": "Cu", "r²SCAN+rVV10": 0.54, "PBEsol": 0.54, "RPBE": 0.4}, {"member": "In", "r²SCAN+rVV10": 0.36, "PBEsol": 0.36, "RPBE": 0.38}, {"member": "Mn", "note": "The single points leave forces of up to 0.97 eV/Å in r²SCAN+rVV10 and 0.46 eV/Å in RPBE, so relaxing further in those methods would change the energy more than usual. In r²SCAN+rVV10 the guest's moment differs by up to 1.5 μB from that with which its site was relaxed, so the structure may not suit that state.", "r²SCAN+rVV10": 0.5, "PBEsol": 0.3, "RPBE": 0.31}, {"member": "Mo", "r²SCAN+rVV10": 0.17, "PBEsol": 0.15, "RPBE": 0.16}, {"member": "Ru", "r²SCAN+rVV10": 0.41, "PBEsol": 0.36, "RPBE": 0.38}, {"member": "Si", "r²SCAN+rVV10": 0.48, "PBEsol": 0.39, "RPBE": 0.39}, {"member": "Sn", "note": "The guest that began in the foot moved by 1.2 Å, and so has largely left that site.", "r²SCAN+rVV10": 0.5, "PBEsol": 0.43, "RPBE": 0.46}], "agreement": {"margin": 0.05, "all methods": {"on_each_member's_sign": {"agree": 9, "disagree": 0}, "on_each_pair's_order": {"agree": 17, "disagree": 6, "too_close_to_tell": 13}}, "PBEsol against r²SCAN+rVV10": {"on_each_member's_sign": {"agree": 9, "disagree": 0}, "on_each_pair's_order": {"agree": 21, "disagree": 3, "too_close_to_tell": 12}, "mean_difference": -0.0467, "mean_absolute_difference_as_percent_of_the_mean_size": 13.4, "mean_absolute_difference_in_changes_between_members_as_percent_of_their_mean_size": 51.3}, "RPBE against r²SCAN+rVV10": {"on_each_member's_sign": {"agree": 9, "disagree": 0}, "on_each_pair's_order": {"agree": 19, "disagree": 2, "too_close_to_tell": 15}, "mean_difference": -0.0756, "mean_absolute_difference_as_percent_of_the_mean_size": 20.1, "mean_absolute_difference_in_changes_between_members_as_percent_of_their_mean_size": 56.6}}}, {"quantity": "the energy in the edge, relative to that in the terrace, in eV", "methods_and_checks": ["Single points in VASP on PBEsol's structures, each stretched to the method's own bulk lattice, at 0 K and with no reconstruction. The method missed our check of whether guests gather at steps: r²SCAN+rVV10 matched 27 of 29 observations on our usual k-mesh, but so does always guessing steps. The cell's size is the largest numerical error that we found. In PBEsol tests of guests on Cu, Mo and Ru, terraces about 1.5 times as wide moved the binding by 0.01 to 0.12 eV, which is 5 to 40% of those over 0.1 eV."], "members": [{"member": "Ag", "note": "The single points leave forces of up to 0.44 eV/Å in RPBE, so relaxing further in that method would change the energy more than usual.", "r²SCAN+rVV10": -0.54, "PBEsol": -0.5, "RPBE": -0.51}, {"member": "Al", "r²SCAN+rVV10": -0.23, "PBEsol": -0.21, "RPBE": -0.17}, {"member": "Cu", "r²SCAN+rVV10": -0.5, "PBEsol": -0.47, "RPBE": -0.45}, {"member": "In", "r²SCAN+rVV10": -0.28, "PBEsol": -0.25, "RPBE": -0.24}, {"member": "Mn", "note": "The single points leave forces of up to 0.97 eV/Å in r²SCAN+rVV10 and 0.46 eV/Å in RPBE, so relaxing further in those methods would change the energy more than usual. In r²SCAN+rVV10 the guest's moment differs by up to 1.5 μB from that with which its site was relaxed, so the structure may not suit that state.", "r²SCAN+rVV10": -0.27, "PBEsol": -0.3, "RPBE": -0.26}, {"member": "Mo", "r²SCAN+rVV10": -0.17, "PBEsol": -0.15, "RPBE": -0.16}, {"member": "Ru", "r²SCAN+rVV10": -0.41, "PBEsol": -0.36, "RPBE": -0.38}, {"member": "Si", "r²SCAN+rVV10": -0.48, "PBEsol": -0.39, "RPBE": -0.39}, {"member": "Sn", "note": "The guest that began in the foot moved by 1.2 Å, and so has largely left that site.", "r²SCAN+rVV10": -0.5, "PBEsol": -0.42, "RPBE": -0.43}], "agreement": {"margin": 0.05, "all methods": {"on_each_member's_sign": {"agree": 9, "disagree": 0}, "on_each_pair's_order": {"agree": 25, "disagree": 0, "too_close_to_tell": 11}}, "PBEsol against r²SCAN+rVV10": {"on_each_member's_sign": {"agree": 9, "disagree": 0}, "on_each_pair's_order": {"agree": 27, "disagree": 0, "too_close_to_tell": 9}, "mean_difference": 0.0367, "mean_absolute_difference_as_percent_of_the_mean_size": 11.5, "mean_absolute_difference_in_changes_between_members_as_percent_of_their_mean_size": 24.7}, "RPBE against r²SCAN+rVV10": {"on_each_member's_sign": {"agree": 9, "disagree": 0}, "on_each_pair's_order": {"agree": 25, "disagree": 0, "too_close_to_tell": 11}, "mean_difference": 0.0433, "mean_absolute_difference_as_percent_of_the_mean_size": 11.5, "mean_absolute_difference_in_changes_between_members_as_percent_of_their_mean_size": 19.7}}}, {"quantity": "the energy in the foot, relative to that in the terrace, in eV", "methods_and_checks": ["Single points in VASP on PBEsol's structures, each stretched to the method's own bulk lattice, at 0 K and with no reconstruction. The method missed our check of whether guests gather at steps: r²SCAN+rVV10 matched 27 of 29 observations on our usual k-mesh, but so does always guessing steps. The cell's size is the largest numerical error that we found. In PBEsol tests of guests on Cu, Mo and Ru, terraces about 1.5 times as wide moved the binding by 0.01 to 0.12 eV, which is 5 to 40% of those over 0.1 eV."], "members": [{"member": "Ag", "note": "The single points leave forces of up to 0.44 eV/Å in RPBE, so relaxing further in that method would change the energy more than usual.", "r²SCAN+rVV10": 0.95, "PBEsol": 0.88, "RPBE": 0.92}, {"member": "Al", "r²SCAN+rVV10": 0.92, "PBEsol": 0.88, "RPBE": 0.82}, {"member": "Cu", "r²SCAN+rVV10": 0.72, "PBEsol": 0.69, "RPBE": 0.67}, {"member": "In", "r²SCAN+rVV10": 1.55, "PBEsol": 1.46, "RPBE": 1.45}, {"member": "Mn", "note": "The single points leave forces of up to 0.97 eV/Å in r²SCAN+rVV10 and 0.46 eV/Å in RPBE, so relaxing further in those methods would change the energy more than usual. In r²SCAN+rVV10 the guest's moment differs by up to 1.5 μB from that with which its site was relaxed, so the structure may not suit that state.", "r²SCAN+rVV10": 0.59, "PBEsol": 0.42, "RPBE": 0.46}, {"member": "Mo", "r²SCAN+rVV10": 0.12, "PBEsol": 0.11, "RPBE": 0.12}, {"member": "Ru", "r²SCAN+rVV10": 0.42, "PBEsol": 0.4, "RPBE": 0.42}, {"member": "Si", "r²SCAN+rVV10": 1.17, "PBEsol": 1.09, "RPBE": 1.04}, {"member": "Sn", "note": "The guest that began in the foot moved by 1.2 Å, and so has largely left that site.", "r²SCAN+rVV10": 1.56, "PBEsol": 1.46, "RPBE": 1.39}], "agreement": {"margin": 0.05, "all methods": {"on_each_member's_sign": {"agree": 9, "disagree": 0}, "on_each_pair's_order": {"agree": 33, "disagree": 0, "too_close_to_tell": 3}}, "PBEsol against r²SCAN+rVV10": {"on_each_member's_sign": {"agree": 9, "disagree": 0}, "on_each_pair's_order": {"agree": 33, "disagree": 0, "too_close_to_tell": 3}, "mean_difference": -0.0678, "mean_absolute_difference_as_percent_of_the_mean_size": 7.6, "mean_absolute_difference_in_changes_between_members_as_percent_of_their_mean_size": 9.9}, "RPBE against r²SCAN+rVV10": {"on_each_member's_sign": {"agree": 9, "disagree": 0}, "on_each_pair's_order": {"agree": 33, "disagree": 0, "too_close_to_tell": 3}, "mean_difference": -0.0789, "mean_absolute_difference_as_percent_of_the_mean_size": 8.9, "mean_absolute_difference_in_changes_between_members_as_percent_of_their_mean_size": 12.5}}}, {"quantity": "the energy added against the step, relative to that in the terrace, in eV", "methods_and_checks": ["Single points in VASP on PBEsol's structures, each stretched to the method's own bulk lattice, at 0 K and with no reconstruction. The method missed our check of whether guests gather at steps: r²SCAN+rVV10 matched 27 of 29 observations on our usual k-mesh, but so does always guessing steps. The cell's size is the largest numerical error that we found. In PBEsol tests of guests on Cu, Mo and Ru, terraces about 1.5 times as wide moved the binding by 0.01 to 0.12 eV, which is 5 to 40% of those over 0.1 eV."], "members": [{"member": "Ag", "note": "The single points leave forces of up to 0.44 eV/Å in RPBE, so relaxing further in that method would change the energy more than usual.", "r²SCAN+rVV10": -0.95, "PBEsol": -0.86, "RPBE": -0.98}, {"member": "Al", "r²SCAN+rVV10": -0.11, "PBEsol": -0.12, "RPBE": -0.06}, {"member": "Cu", "r²SCAN+rVV10": -0.68, "PBEsol": -0.66, "RPBE": -0.69}, {"member": "In", "r²SCAN+rVV10": -0.36, "PBEsol": -0.36, "RPBE": -0.38}, {"member": "Mn", "note": "The single points leave forces of up to 0.97 eV/Å in r²SCAN+rVV10 and 0.46 eV/Å in RPBE, so relaxing further in those methods would change the energy more than usual. In r²SCAN+rVV10 the guest's moment differs by up to 1.5 μB from that with which its site was relaxed, so the structure may not suit that state.", "r²SCAN+rVV10": -0.5, "PBEsol": -0.16, "RPBE": -0.31}, {"member": "Mo", "r²SCAN+rVV10": 0.39, "PBEsol": 0.4, "RPBE": 0.32}, {"member": "Ru", "r²SCAN+rVV10": 0.04, "PBEsol": 0.07, "RPBE": -0.05}, {"member": "Si", "r²SCAN+rVV10": -0.37, "PBEsol": -0.28, "RPBE": -0.32}, {"member": "Sn", "note": "The guest that began in the foot moved by 1.2 Å, and so has largely left that site.", "r²SCAN+rVV10": -0.46, "PBEsol": -0.43, "RPBE": -0.46}], "agreement": {"margin": 0.05, "all methods": {"on_each_member's_sign": {"agree": 8, "disagree": 0, "too_close_to_tell": 1}, "on_each_pair's_order": {"agree": 30, "disagree": 2, "too_close_to_tell": 4}}, "PBEsol against r²SCAN+rVV10": {"on_each_member's_sign": {"agree": 8, "disagree": 0, "too_close_to_tell": 1}, "on_each_pair's_order": {"agree": 31, "disagree": 2, "too_close_to_tell": 3}, "mean_difference": 0.0667, "mean_absolute_difference_as_percent_of_the_mean_size": 16.1, "mean_absolute_difference_in_changes_between_members_as_percent_of_their_mean_size": 21.9}, "RPBE against r²SCAN+rVV10": {"on_each_member's_sign": {"agree": 8, "disagree": 0, "too_close_to_tell": 1}, "on_each_pair's_order": {"agree": 31, "disagree": 1, "too_close_to_tell": 4}, "mean_difference": 0.00778, "mean_absolute_difference_as_percent_of_the_mean_size": 13.2, "mean_absolute_difference_in_changes_between_members_as_percent_of_their_mean_size": 19.8}}}, {"quantity": "the energy added on the terrace, relative to that in the terrace, in eV", "methods_and_checks": ["Single points in VASP on PBEsol's structures, each stretched to the method's own bulk lattice, at 0 K and with no reconstruction. The method missed our check of whether guests gather at steps: r²SCAN+rVV10 matched 27 of 29 observations on our usual k-mesh, but so does always guessing steps. The cell's size is the largest numerical error that we found. In PBEsol tests of guests on Cu, Mo and Ru, terraces about 1.5 times as wide moved the binding by 0.01 to 0.12 eV, which is 5 to 40% of those over 0.1 eV."], "members": [{"member": "Ag", "note": "The single points leave forces of up to 0.44 eV/Å in RPBE, so relaxing further in that method would change the energy more than usual.", "r²SCAN+rVV10": -0.56, "PBEsol": -0.43, "RPBE": -0.71}, {"member": "Al", "r²SCAN+rVV10": 0.78, "PBEsol": 0.76, "RPBE": 0.72}, {"member": "Cu", "r²SCAN+rVV10": -0.14, "PBEsol": -0.12, "RPBE": -0.29}, {"member": "In", "r²SCAN+rVV10": 0.42, "PBEsol": 0.4, "RPBE": 0.23}, {"member": "Mn", "note": "The single points leave forces of up to 0.97 eV/Å in r²SCAN+rVV10 and 0.46 eV/Å in RPBE, so relaxing further in those methods would change the energy more than usual. In r²SCAN+rVV10 the guest's moment differs by up to 1.5 μB from that with which its site was relaxed, so the structure may not suit that state.", "r²SCAN+rVV10": 0.2, "PBEsol": 0.54, "RPBE": 0.28}, {"member": "Mo", "r²SCAN+rVV10": 1.04, "PBEsol": 1.09, "RPBE": 0.84}, {"member": "Ru", "r²SCAN+rVV10": 0.26, "PBEsol": 0.37, "RPBE": 0.08}, {"member": "Si", "r²SCAN+rVV10": 0.28, "PBEsol": 0.39, "RPBE": 0.22}, {"member": "Sn", "note": "The guest that began in the foot moved by 1.2 Å, and so has largely left that site.", "r²SCAN+rVV10": 0.3, "PBEsol": 0.34, "RPBE": 0.16}], "agreement": {"margin": 0.05, "all methods": {"on_each_member's_sign": {"agree": 9, "disagree": 0}, "on_each_pair's_order": {"agree": 27, "disagree": 4, "too_close_to_tell": 5}}, "PBEsol against r²SCAN+rVV10": {"on_each_member's_sign": {"agree": 9, "disagree": 0}, "on_each_pair's_order": {"agree": 27, "disagree": 4, "too_close_to_tell": 5}, "mean_difference": 0.0844, "mean_absolute_difference_as_percent_of_the_mean_size": 21.1, "mean_absolute_difference_in_changes_between_members_as_percent_of_their_mean_size": 22.2}, "RPBE against r²SCAN+rVV10": {"on_each_member's_sign": {"agree": 9, "disagree": 0}, "on_each_pair's_order": {"agree": 28, "disagree": 3, "too_close_to_tell": 5}, "mean_difference": -0.117, "mean_absolute_difference_as_percent_of_the_mean_size": 30.4, "mean_absolute_difference_in_changes_between_members_as_percent_of_their_mean_size": 18.3}}}]}